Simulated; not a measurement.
{"series": "Competing phases: perovskite SrTiO₃ with n times 1 Zr for Ti, with its cations in a quasi-random order, stress-free", "what_changes": "the share", "about": "These values are gathered from the members' own records, and the series may have further members that aren't given here. A pair of members is compared in the methods that have both. The methods disagree on it if two put it in opposite orders, each by more than any stated margin, and it's otherwise too close to tell if one is within that margin. Signs are counted likewise. A percentage is null where the mean size is within the margin. Agreement between methods doesn't show that they're right.", "quantities": [{"quantity": "its energy over the compounds into which it could split, in meV per formula unit", "methods_and_checks": ["DFT in VASP at 0 K, in small ordered cells, from structures that the learned potential PET-MAD proposed. Each functional has its own relaxations, but for HSE06, which is on the r²SCAN+rVV10 structures. For such cells it has no check against measurements. A doped cell is one arrangement in one shape of cell, either of which can decide the sign of a change."], "members": [{"member": "n = 1 in 8 formula units, Sr₈Ti₇ZrO₂₄", "r²SCAN+rVV10": 44.7, "PBEsol": 38.6, "LDA": 46.7, "HSE06": 41.7}, {"member": "n = 1 in 4 formula units, Sr₄Ti₃ZrO₁₂", "r²SCAN+rVV10": 60.2, "PBEsol": 56.7, "LDA": 65.8, "HSE06": 56.6}, {"member": "n = 2 in 8 formula units, Sr₈Ti₆Zr₂O₂₄", "note": "As the cell repeats, its added Zr atoms form endless rows of sites under 4 Å apart.", "r²SCAN+rVV10": 68.3, "PBEsol": 60.3, "LDA": 70.1, "HSE06": 65.0}, {"member": "n = 3 in 8 formula units, Sr₈Ti₅Zr₃O₂₄", "note": "As the cell repeats, its added Zr atoms form endless sheets of sites under 4 Å apart.", "r²SCAN+rVV10": 79.3, "PBEsol": 72.2, "LDA": 82.3, "HSE06": 77.1}, {"member": "n = 4 in 8 formula units, Sr₈Ti₄Zr₄O₂₄", "note": "As the cell repeats, its added Zr atoms form an endless network of sites under 4 Å apart.", "r²SCAN+rVV10": 93.1, "PBEsol": 86.5, "LDA": 99.7, "HSE06": 88.6}, {"member": "n = 5 in 8 formula units, Sr₈Ti₃Zr₅O₂₄", "note": "As the cell repeats, its remaining Ti atoms form endless sheets of sites under 4 Å apart.", "r²SCAN+rVV10": 73.6, "PBEsol": 68.4, "LDA": 78.1, "HSE06": 70.8}, {"member": "n = 6 in 8 formula units, Sr₈Ti₂Zr₆O₂₄", "note": "As the cell repeats, its remaining Ti atoms form endless rows of sites under 4 Å apart.", "r²SCAN+rVV10": 60.5, "PBEsol": 56.2, "LDA": 64.3, "HSE06": 57.1}, {"member": "n = 7 in 8 formula units, Sr₈TiZr₇O₂₄", "r²SCAN+rVV10": 44.2, "PBEsol": 41.5, "LDA": 44.9, "HSE06": 43.3}], "agreement": {"margin": 1.5, "all methods": {"on_each_member's_sign": {"agree": 8, "disagree": 0}, "on_each_pair's_order": {"agree": 26, "disagree": 1, "too_close_to_tell": 1}}, "PBEsol against r²SCAN+rVV10": {"on_each_member's_sign": {"agree": 8, "disagree": 0}, "on_each_pair's_order": {"agree": 26, "disagree": 0, "too_close_to_tell": 2}, "mean_difference": -5.44, "mean_absolute_difference_as_percent_of_the_mean_size": 8.3, "mean_absolute_difference_in_changes_between_members_as_percent_of_their_mean_size": 11.2}, "LDA against r²SCAN+rVV10": {"on_each_member's_sign": {"agree": 8, "disagree": 0}, "on_each_pair's_order": {"agree": 26, "disagree": 0, "too_close_to_tell": 2}, "mean_difference": 3.5, "mean_absolute_difference_as_percent_of_the_mean_size": 5.3, "mean_absolute_difference_in_changes_between_members_as_percent_of_their_mean_size": 12.2}, "HSE06 against r²SCAN+rVV10": {"on_each_member's_sign": {"agree": 8, "disagree": 0}, "on_each_pair's_order": {"agree": 26, "disagree": 0, "too_close_to_tell": 2}, "mean_difference": -2.96, "mean_absolute_difference_as_percent_of_the_mean_size": 4.5, "mean_absolute_difference_in_changes_between_members_as_percent_of_their_mean_size": 6.1}}}]}